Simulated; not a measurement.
{"formula": "BaAu2Ga5", "space_group": "Immm", "property": "plasma frequency and Fermi velocity", "method": {"name": "r²SCAN", "program": "The DFT code and BoltzTraP2 26.3.1", "known_error": "In our tests on 28 metals, its plasma frequencies missed the measured ones by 13% in the median and were mostly too high, most of all in the magnets Fe and FeSn, at 1.7 and 2.6 times the measured."}, "notes": ["BoltzTraP2 interpolated the bands from 1408 irreducible k-points. The sums over the Fermi surface are at 300 K, without spin–orbit coupling. The plasma frequency is Drude's, unscreened. All electrons are taken to have one mean free path λ, which isn't calculated. Correlations that make electrons heavier are left out."], "values": {"plasma_frequency_eV": 4.67, "rms_fermi_velocity_1e5_m_per_s": 7.46, "resistivity_times_mean_free_path_1e-16_ohm_m2": 17.7, "lowest_plasma_frequency_eV": 4.18, "highest_plasma_frequency_eV": 4.96, "resistivity_times_mean_free_path_along_best_axis_1e-16_ohm_m2": 15.7, "resistivity_times_mean_free_path_along_worst_axis_1e-16_ohm_m2": 21.8}, "structure": {"cell": {"a": 4.443, "b": 7.266, "c": 10.323}, "sites": [["Ba", "2a", 0, 0, 0], ["Au", "4j", 0.5, 0, 0.2579], ["Ga", "2d", 0.5, 0, 0.5], ["Ga", "8l", 0, 0.1861, 0.361]], "relaxed_in": "r²SCAN", "starting_structure": "a guess, made by putting other elements into a known structure and scaling its cell"}, "ground_state": {"method": "r²SCAN", "program": "dft", "energy_above_hull_meV_per_atom": 52, "magnetic_order": "none"}, "notes_on_the_results": {"notes": ["The plasma frequency is 4.96 eV along c, 4.81 along a and 4.18 along b, with a root mean square of 4.67. On their own k-mesh, these sums have 0.31 states per eV and atom at the Fermi level.", "The resistivity times λ is 15.7 × 10⁻¹⁶ Ω m² along c, 16.8 along a and 21.8 along b, with a harmonic mean of 17.7."]}, "run_times": {"this_property": ["r²SCAN single point with band energies (8 atoms, 288 k-points, bands at 98 k-points): 30 s on 4 vCPUs (Intel Xeon).", "r²SCAN single point with band energies, 6 runs (8 atoms, 288 k-points): from 11 s (bands at 200 k-points) to 32 s (bands at 1,408 k-points) on 16 vCPUs, summing to 1.9 min.", "BoltzTraP2, band interpolation and Boltzmann transport, 4 runs (8 atoms, 4 bands): from 6 s (200 irreducible k-points) to 13 s (1,408 irreducible k-points) on 4 vCPUs (AMD EPYC), summing to 33 s.", "Together these used 34 vCPU-minutes."]}}